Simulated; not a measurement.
{"series": "Pairs of an interstitial H with a defect on a site of O in monoclinic ZrO2, at the charge -2", "what_changes": "the partner", "about": "These values are gathered from the members' own records, and the series may have further members that aren't given here. A pair of members is compared in the methods that have both. The methods disagree on it if two put it in opposite orders, each by more than any stated margin, and it's otherwise too close to tell if one is within that margin. Signs are counted likewise. A percentage is null where the mean size is within the margin. Agreement between methods doesn't show that they're right.", "quantities": [{"quantity": "the relaxation volume with the Fermi level tied to the valence band's edge, in Å³", "methods_and_checks": ["Plane-wave PAW DFT, from supercells' stresses, with each method on its own lattice. Against measurements, and as a share of their mean size, HSE06 missed the volumes of 12 dopants in Si, Ge, GaAs and diamond by 20% on average, the pressure shifts of 16 levels in Si, Ge, GaAs and InP by 19%, and the traceless dipoles of 6 defects in Si and diamond by 26%, with every clear sign right. Most of those levels' shifts are largely the band's own. No other host was checked, and so no oxide or nitride."], "members": [{"member": "N on a site of O", "note": "In the search this pair lay above its separated parts at every Fermi level, so it isn't bound, and would last only while they can't move.", "HSE06": 4.7, "DD-r²SCAN": 7.7, "r²SCAN": 7.8}, {"member": "a vacancy of O", "HSE06": 1.7, "DD-r²SCAN": 4.4, "r²SCAN": 4.0}], "agreement": {"margin": 0.7, "all methods": {"on_each_member's_sign": {"agree": 2, "disagree": 0}, "on_each_pair's_order": {"agree": 1, "disagree": 0}}, "DD-r²SCAN against HSE06": {"on_each_member's_sign": {"agree": 2, "disagree": 0}, "on_each_pair's_order": {"agree": 1, "disagree": 0}, "mean_difference": 2.85, "mean_absolute_difference_as_percent_of_the_mean_size": 89.1, "mean_absolute_difference_in_changes_between_members_as_percent_of_their_mean_size": 10.0}, "r²SCAN against HSE06": {"on_each_member's_sign": {"agree": 2, "disagree": 0}, "on_each_pair's_order": {"agree": 1, "disagree": 0}, "mean_difference": 2.7, "mean_absolute_difference_as_percent_of_the_mean_size": 84.4, "mean_absolute_difference_in_changes_between_members_as_percent_of_their_mean_size": 26.7}}}]}